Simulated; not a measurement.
{"series": "Wet etching by OH⁻, with 2 further water molecules: Ge(GeH₃)–GeH₃, with H or OH on the centre", "what_changes": "the number of OH groups on the centre", "about": "These values are gathered from the members' own records, and the series may have further members that aren't given here. A pair of members is compared in the methods that have both. The methods disagree on it if two put it in opposite orders, each by more than any stated margin, and it's otherwise too close to tell if one is within that margin. Signs are counted likewise. A percentage is null where the mean size is within the margin. Agreement between methods doesn't show that they're right.", "quantities": [{"quantity": "the free-energy barrier at 25 °C, in kJ/mol, as the largest rise from the separate reactants, their complex or an intermediate", "methods_and_checks": ["Each cluster is a free molecule, whose name gives the bond that breaks after a dash, or as atoms 1 and 2 of its SMILES, and one step's rate isn't a film's etch rate. The functionals' values are def2-TZVPD single points by PySCF 2.15.1, in SMD water unless another continuum is named, on B3LYP-D4's structures, which a learned potential proposed, and with B3LYP-D4's vibrations. Any CCSD(T) is Psi4 1.11's DLPNO, with MP2's correction to the basis limit and ωB97M-V's solvation. The separate reactants are the cluster alone, and the etchant with its waters, each at 1 mol/L but for water, which is pure. Every method's barrier is along the path whose top is the lowest found by ωB97M-V, though it may start from a minimum beside that path, and every method's highest free energy is on that same path, which needn't be the lowest by the other methods. These calculations missed their check against measurements. ωB97M-V's barriers are 13 kJ/mol (17%) off on average for molecules in water, and order 49 of 53 clearly different pairs rightly, but its differences are about as far off as the measured ones are large. Against films' etch rates it's 27 kJ/mol (30%) off for Si, Ge and their compounds, and 44 (54%) too low for metals' oxides. It orders only 24 of 35 clear pairs of films rightly, and wrongly makes nitride faster than silica in dilute HF, and Ge slower than Si in H₂O₂.", "Water's own path also runs in such a bath, so a barrier above water's doesn't mean that this etchant slows the step."], "members": [{"member": "GeH₂(GeH₃)–GeH₃", "note": "Direct.", "ωB97M-V": 96.9, "PBE0-D3(BJ)": 94.1, "r²SCAN-D4": 83.7, "LC-ωPBE-D3(BJ)": 104.0, "ωB97M-V in C-PCM": 81.0}, {"member": "Ge(GeH₃)(OH)₂–GeH₃", "note": "Associative.", "ωB97M-V": 62.0, "PBE0-D3(BJ)": 63.2, "r²SCAN-D4": 51.8, "LC-ωPBE-D3(BJ)": 70.4, "ωB97M-V in C-PCM": 50.8}], "agreement": {"margin": 4.0, "all methods": {"on_each_member's_sign": {"agree": 2, "disagree": 0}, "on_each_pair's_order": {"agree": 1, "disagree": 0}}, "PBE0-D3(BJ) against ωB97M-V": {"on_each_member's_sign": {"agree": 2, "disagree": 0}, "on_each_pair's_order": {"agree": 1, "disagree": 0}, "mean_difference": -0.8, "mean_absolute_difference_as_percent_of_the_mean_size": 2.5, "mean_absolute_difference_in_changes_between_members_as_percent_of_their_mean_size": 11.5}, "r²SCAN-D4 against ωB97M-V": {"on_each_member's_sign": {"agree": 2, "disagree": 0}, "on_each_pair's_order": {"agree": 1, "disagree": 0}, "mean_difference": -11.7, "mean_absolute_difference_as_percent_of_the_mean_size": 14.7, "mean_absolute_difference_in_changes_between_members_as_percent_of_their_mean_size": 8.6}, "LC-ωPBE-D3(BJ) against ωB97M-V": {"on_each_member's_sign": {"agree": 2, "disagree": 0}, "on_each_pair's_order": {"agree": 1, "disagree": 0}, "mean_difference": 7.75, "mean_absolute_difference_as_percent_of_the_mean_size": 9.8, "mean_absolute_difference_in_changes_between_members_as_percent_of_their_mean_size": 3.7}, "ωB97M-V in C-PCM against ωB97M-V": {"on_each_member's_sign": {"agree": 2, "disagree": 0}, "on_each_pair's_order": {"agree": 1, "disagree": 0}, "mean_difference": -13.6, "mean_absolute_difference_as_percent_of_the_mean_size": 17.1, "mean_absolute_difference_in_changes_between_members_as_percent_of_their_mean_size": 13.5}}}, {"quantity": "the path's highest free energy above the separate reactants at 25 °C, in kJ/mol", "methods_and_checks": ["Each cluster is a free molecule, whose name gives the bond that breaks after a dash, or as atoms 1 and 2 of its SMILES, and one step's rate isn't a film's etch rate. The functionals' values are def2-TZVPD single points by PySCF 2.15.1, in SMD water unless another continuum is named, on B3LYP-D4's structures, which a learned potential proposed, and with B3LYP-D4's vibrations. Any CCSD(T) is Psi4 1.11's DLPNO, with MP2's correction to the basis limit and ωB97M-V's solvation. The separate reactants are the cluster alone, and the etchant with its waters, each at 1 mol/L but for water, which is pure. Every method's barrier is along the path whose top is the lowest found by ωB97M-V, though it may start from a minimum beside that path, and every method's highest free energy is on that same path, which needn't be the lowest by the other methods. These calculations missed their check against measurements. ωB97M-V's barriers are 13 kJ/mol (17%) off on average for molecules in water, and order 49 of 53 clearly different pairs rightly, but its differences are about as far off as the measured ones are large. Against films' etch rates it's 27 kJ/mol (30%) off for Si, Ge and their compounds, and 44 (54%) too low for metals' oxides. It orders only 24 of 35 clear pairs of films rightly, and wrongly makes nitride faster than silica in dilute HF, and Ge slower than Si in H₂O₂.", "Water's own path also runs in such a bath, so a barrier above water's doesn't mean that this etchant slows the step."], "members": [{"member": "GeH₂(GeH₃)–GeH₃", "ωB97M-V": 96.9, "PBE0-D3(BJ)": 94.1, "r²SCAN-D4": 83.7, "LC-ωPBE-D3(BJ)": 104.0, "ωB97M-V in C-PCM": 81.0}, {"member": "Ge(GeH₃)(OH)₂–GeH₃", "ωB97M-V": 60.2, "PBE0-D3(BJ)": 57.2, "r²SCAN-D4": 42.7, "LC-ωPBE-D3(BJ)": 68.6, "ωB97M-V in C-PCM": 41.3}], "agreement": {"margin": 4.0, "all methods": {"on_each_member's_sign": {"agree": 2, "disagree": 0}, "on_each_pair's_order": {"agree": 1, "disagree": 0}}, "PBE0-D3(BJ) against ωB97M-V": {"on_each_member's_sign": {"agree": 2, "disagree": 0}, "on_each_pair's_order": {"agree": 1, "disagree": 0}, "mean_difference": -2.9, "mean_absolute_difference_as_percent_of_the_mean_size": 3.7, "mean_absolute_difference_in_changes_between_members_as_percent_of_their_mean_size": 0.5}, "r²SCAN-D4 against ωB97M-V": {"on_each_member's_sign": {"agree": 2, "disagree": 0}, "on_each_pair's_order": {"agree": 1, "disagree": 0}, "mean_difference": -15.4, "mean_absolute_difference_as_percent_of_the_mean_size": 19.5, "mean_absolute_difference_in_changes_between_members_as_percent_of_their_mean_size": 11.7}, "LC-ωPBE-D3(BJ) against ωB97M-V": {"on_each_member's_sign": {"agree": 2, "disagree": 0}, "on_each_pair's_order": {"agree": 1, "disagree": 0}, "mean_difference": 7.75, "mean_absolute_difference_as_percent_of_the_mean_size": 9.9, "mean_absolute_difference_in_changes_between_members_as_percent_of_their_mean_size": 3.5}, "ωB97M-V in C-PCM against ωB97M-V": {"on_each_member's_sign": {"agree": 2, "disagree": 0}, "on_each_pair's_order": {"agree": 1, "disagree": 0}, "mean_difference": -17.4, "mean_absolute_difference_as_percent_of_the_mean_size": 22.2, "mean_absolute_difference_in_changes_between_members_as_percent_of_their_mean_size": 8.2}}}]}